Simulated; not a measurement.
{"property": "cleavage with guests", "host": "GaN", "host_structure": "wurtzite", "plane": "(1 0 -1 0)", "guest": "H between sites", "coverage": "3.02 per nm², which is 1 in 2 of the plane's own cells", "series": ["The cleavage of wurtzite GaN on (1 0 -1 0), with guests between sites, 1 in 2 cells", "The cleavage of wurtzite GaN on (1 0 -1 0), with H between sites"], "definition": "The guests lie in an ordered sheet at the cut. The work of separation is the energy to part the crystal at a cut, per unit area, and so is the sum of the two new faces' energies. The rigid one moves the two sides apart with no atom relaxed, and the traction is its slope with the opening. The relaxed work's change for each guest is the guest's energy on the new face less that in the crystal, which is the segregation energy in Rice and Wang's theory of embrittlement. A negative one weakens the crystal. The number of guests is fixed, as in a fast fracture, and every cell is neutral. The relaxed work takes them from their lowest form in the crystal to their lowest on a face, and the rigid one parts the crystal as it has relaxed around them. The rigid values are those of one cut. The cut one layer further along, or one that leaves the guests on the other half, can be weaker. Other defects of the same atoms in the crystal, such as a guest on a host atom's site, with that atom pushed out, weren't searched, and may be lower. The z axis is the plane's normal, so a slab's upper face is (1 0 -1 0).", "method": "r²SCAN in VASP 6.6.1 (a patched build), on 32 sites that are 11.0 Å thick, in a cell of 6.09 × 6.09 Å at 117°, with about 12.5 Å of vacuum once they're apart. The learned potential PET-MAD ranked the plane's cuts, of which r²SCAN's lowest was taken, and searched the clean faces for a reconstruction in this cell. It then relaxed the guest from a grid over the faces and from just under them, and from the crystal's empty spheres and bonds near the cut, in 221 relaxations. r²SCAN relaxed the lowest forms, and every value and structure here is DFT's. In the crystal the plane's lattice and the cell's lean were held, and its height relaxed on the coarser mesh, so the traction at no opening isn't quite zero. Moments were tried with the guest in the crystal and on a face. Proposed forms in which a layer peels off were left out, since in a metastable crystal they begin another phase. So were clean faces on which the search's heat or hard shakes had put an atom on another element's site, or sunk one metal below another, which takes diffusion. The slab's middle, with 8 of its atoms, was held as in the crystal. The rest was relaxed on 12 k-points, and the energy is on 32 k-points, with Gaussian smearing of 0.1 eV and, where its faces differ, a dipole correction. A relaxation had that only if the slab has a gap and its two vacuum levels differ by over 1 eV. The closed cell has the same points in the plane, and its cut was opened by lengthening its third vector, with fewer points along that as it opens. All values are from plane waves to 600 eV and the PAW datasets Ga_h, N_GW_new and H_GW. Stresses were corrected for the basis's Pulay stress. Moments, parallel on each face, were tried on the atoms that lose bonds, in the rigid cut and in any low slab with a gap under 0.6 eV. A magnetic state is given if it's over 4 meV lower, so where moments are just setting in, a traction can be too high by a few per cent of the peak. PBEsol and r²SCAN+rVV10 repeated the key energies, and the traction at r²SCAN's peak, as single points on its structures, strained to their own lattices, but for r²SCAN+rVV10, which is on r²SCAN's. HSE06 repeated the relaxed work on the unstrained structures and 8 k-points, with r²SCAN's change to the finer mesh added. The other functionals had the starting moments of r²SCAN's magnetic states, and tried no others. Bader's charges are from critic2. Neighbours are listed out to 2.38 Å, or to 1.22 times the nearest one's distance if that is more, and gaps are those on the k-mesh. There is no spin–orbit coupling, zero-point motion or temperature.", "known_errors": "Values of this sort haven't been checked against measurements. In a few tests, a finer k-mesh, a thicker slab or single points in a second code, our DFT code, moved a guest's change in the relaxed work by about 0.01 eV, or under 1% of its cell's work. A harder search of 9 random cases moved none by over 0.01 eV. Those forms are included, but a face, or a guest on a site, may have a lower one too. The changes in the rigid work and the traction depend far more on the guest's form, and on how it lies to the cut: with N in AlN, two equally low forms give the first as 0.0 and −1.0 eV. ", "change_in_the_relaxed_work_eV_per_guest": {"r2SCAN": -3.51, "PBEsol": -3.2, "r2SCAN+rVV10": -3.55, "HSE06": -3.65}, "agreement_on_that_change": "The methods agree on the sign. They span 0.45 eV, or 13% of their mean size.", "change_in_the_relaxed_work_percent": {"r2SCAN": -45.8, "PBEsol": -43.7, "r2SCAN+rVV10": -41.7, "HSE06": -49.2}, "change_in_the_rigid_work_eV_per_guest": {"r2SCAN": -3.34, "PBEsol": -3.12, "r2SCAN+rVV10": -3.38}, "change_in_the_peak_traction_percent": {"r2SCAN": -25.9, "PBEsol": -27.1, "r2SCAN+rVV10": -25.3}, "agreement_on_the_traction's_change": "The methods agree on the sign. They span 1.8 percentage points, or 7% of their mean size.", "relaxed_work_of_separation_J_per_m2": {"with_guests": {"r2SCAN": 2.01, "PBEsol": 1.997, "r2SCAN+rVV10": 2.41, "HSE06": 1.821}, "clean": {"r2SCAN": 3.71, "PBEsol": 3.55, "r2SCAN+rVV10": 4.13, "HSE06": 3.59}}, "peak_traction_GPa": {"with_guests": {"r2SCAN": 27.7, "PBEsol": 26.3, "r2SCAN+rVV10": 28.8}, "clean": {"r2SCAN": 37.4, "PBEsol": 36.1, "r2SCAN+rVV10": 38.6}}, "cut": {"bonds_broken_in_the_cell": "4 Ga–N of 1.95 Å", "outermost_atoms": "2 Ga + 2 N on both faces", "gap_between_its_atomic_planes_ang": 1.84}, "perfect_crystal_r2SCAN": {"space_group": "P6_3mc (186)", "conventional_cell_to_which_the_indices_refer": {"a_ang": 3.187, "c_ang": 5.192, "gamma": 120.0}, "gap_eV": 2.31, "atoms": [{"element": "Ga", "neighbours_ang": "4 N at 1.950", "bader_charge_e": 1.63}, {"element": "N", "neighbours_ang": "4 Ga at 1.950", "bader_charge_e": -1.63}]}, "guest_in_the_crystal_r2SCAN": {"distance_from_the_cut's_middle_ang": 0.43, "neighbours_ang": "1 N at 1.061, 1 Ga at 1.795, 2 Ga at 2.311, 1 Ga at 2.338", "bader_charge_e": 0.22, "moment_muB": 0.02, "expansion_along_the_normal_ang": 0.23, "gap_eV": 0.0, "starts_on_the_coarser_mesh": [{"start": "one of the search's", "energy_eV": 0.45, "distance_from_the_cut's_middle_ang": 0.21, "neighbours_ang": "1 N at 1.045, 1 Ga at 2.134, 1 Ga at 2.149, 1 Ga at 2.165, 1 N at 2.167, 1 N at 2.220"}, {"start": "one of the search's", "energy_eV": 0.17, "distance_from_the_cut's_middle_ang": 0.41, "neighbours_ang": "1 N at 1.051, 1 Ga at 1.796, 2 Ga at 2.323, 1 Ga at 2.345"}, {"start": "one of the search's", "energy_eV": 0.45, "distance_from_the_cut's_middle_ang": 0.69, "neighbours_ang": "1 N at 1.033, 1 Ga at 1.763, 1 Ga at 2.222"}, {"start": "a trial of moments on every atom", "energy_eV": 0.34, "distance_from_the_cut's_middle_ang": 0.12, "neighbours_ang": "1 N at 1.032, 1 Ga at 2.162, 2 N at 2.168, 1 Ga at 2.186, 1 Ga at 2.211", "moment_muB": 0.03}, {"start": "a trial of moments on every atom", "ended": "as the one given"}, {"start": "the largest empty sphere, with a moment", "energy_eV": 0.1, "distance_from_the_cut's_middle_ang": 0.0, "neighbours_ang": "3 Ga at 2.022, 2 N at 2.175, 1 N at 2.186, 3 N at 2.396", "moment_muB": 0.31}, {"start": "a shake of the best", "energy_eV": 0.0}], "structure": {"cell_ang": [[3.187, -5.192, 0.0], [3.187, 5.192, 0.0], [0.0, 0.0, 11.276]], "atoms_ang": ["Ga 0.044 0.017 0.953", "N 0.044 -1.968 0.977", "Ga 1.594 -2.566 2.037", "N 1.672 -4.504 1.945", "Ga 1.625 -0.004 3.804", "N 1.607 -1.959 3.870", "Ga 3.231 -2.609 4.745", "N 3.231 -4.564 4.756", "Ga 3.231 -0.071 6.593", "N 3.231 -2.026 6.604", "Ga 4.846 -2.676 7.495", "N 4.835 -4.633 7.547", "Ga 4.792 -0.123 9.401", "N 4.855 -2.069 9.334", "Ga 6.418 -2.656 10.369", "N 6.418 -4.638 10.397", "Ga 3.231 0.124 1.040", "N 3.231 -1.752 1.449", "Ga 4.867 -2.566 2.037", "N 4.790 -4.504 1.945", "Ga 4.837 -0.004 3.804", "N 4.855 -1.959 3.870", "Ga 6.418 -2.631 4.779", "N 6.418 -4.590 4.741", "Ga 6.418 -0.049 6.605", "N 6.418 -2.003 6.595", "Ga 7.990 -2.676 7.495", "N 8.002 -4.633 7.547", "Ga 8.045 -0.123 9.401", "N 7.982 -2.069 9.334", "Ga 9.606 -2.822 10.076", "N 9.606 -4.753 10.301", "H 3.231 -2.141 0.461"]}}, "guest_on_a_face_r2SCAN": {"face": "upper", "height_over_the_host's_outermost_atom_ang": 0.78, "neighbours_ang": "1 N at 1.020", "bader_charge_e": 0.39, "moment_muB": 0.0, "slab_gap_eV": 0.59, "ionisation_energy_of_the_highest_filled_level_which_may_be_a_surface_state_eV": {"upper_face": 4.39, "lower_face": 4.61}, "moment_muB_per_cell": 1.0, "starts_on_the_coarser_mesh": [{"start": "one of the search's", "energy_eV": 0.33, "face": "upper", "height_over_the_host's_outermost_atom_ang": 0.8, "neighbours_ang": "1 N at 1.021"}, {"start": "a trial of moments", "ended": "as the one given"}, {"start": "a shake of the best", "energy_eV": 0.0}], "structure": {"cell_ang": [[3.187, -5.192, 0.0], [3.187, 5.192, 0.0], [0.0, 0.0, 21.7]], "atoms_ang": ["Ga 0.000 -0.170 6.523", "N 0.000 -1.965 6.279", "Ga 1.594 -2.586 7.077", "N 1.593 -4.538 7.154", "Ga 1.593 -0.030 9.055", "N 1.594 -1.973 9.019", "Ga 3.187 -2.597 9.930", "N 3.187 -4.552 9.930", "Ga 3.187 -0.001 11.771", "N 3.187 -1.956 11.771", "Ga 4.767 -2.605 12.673", "N 4.772 -4.558 12.686", "Ga 4.747 0.000 14.565", "N 4.762 -1.945 14.543", "Ga 6.375 -2.742 15.137", "N 6.375 -4.542 15.407", "Ga 3.187 -0.170 6.523", "N 3.187 -1.966 6.278", "Ga 4.781 -2.586 7.077", "N 4.781 -4.538 7.154", "Ga 4.782 -0.030 9.055", "N 4.781 -1.973 9.019", "Ga 6.375 -2.597 9.930", "N 6.375 -4.552 9.930", "Ga 6.375 -0.001 11.771", "N 6.375 -1.956 11.771", "Ga 7.982 -2.605 12.673", "N 7.977 -4.558 12.686", "Ga 8.003 0.000 14.565", "N 7.987 -1.945 14.543", "Ga 9.562 -2.553 15.596", "N 9.562 -4.543 15.410", "H 0.000 0.309 16.372"]}}, "clean_slab_r2SCAN": {"slab_gap_eV": 1.92, "ionisation_energy_of_the_highest_filled_level_which_may_be_a_surface_state_eV": 5.8, "largest_move_from_the_crystal's_sites_ang": 0.32}, "rigid_opening_with_guests_r2SCAN": {"columns": ["opening_ang", "energy_J_per_m2", "traction_GPa", "gap_eV", "largest_moment_muB"], "rows": ["0 | 0.0 | 0.1 | 0.0 | 0.16", "0.25 | 0.364 | 24.2 | 0.0 | 0.15", "0.45 | 0.893 | 27.7 | 0.0 | 0.14", "0.65 | 1.432 | 25.9 | 0.0 | 0.12", "0.9 | 2.01 | 20.1 | 0.0 | 0.09", "1.4 | 2.684 | 7.73 | 0.0 | 0.13", "2.2 | 3.021 | 2.03 | 0.0 | 0.17", "apart | 3.163 | – | 0.0 | 0.18"]}, "rigid_opening_clean_r2SCAN": {"columns": ["opening_ang", "energy_J_per_m2", "traction_GPa", "gap_eV"], "rows": ["0 | 0.0 | 0.17 | 2.31", "0.25 | 0.489 | 32.6 | 2.12", "0.45 | 1.201 | 37.4 | 1.92", "0.65 | 1.932 | 35.1 | 1.71", "0.9 | 2.729 | 28.8 | 1.45", "1.4 | 3.791 | 15.0 | 1.02", "2.2 | 4.479 | 4.79 | 0.71", "apart | 4.779 | – | 0.74"]}, "run_times": ["r²SCAN relaxation of the crystal, in VASP (4 atoms): 266 s on 16 vCPUs (AMD EPYC).", "a search of cuts and their faces on the learned potential PET-MAD (16 atoms): 116 s on 16 vCPUs (AMD EPYC).", "r²SCAN relaxation of a slab, in VASP, 2 runs (16 to 32 atoms): 391 to 957 s each on 16 vCPUs (AMD EPYC, Intel Xeon).", "r²SCAN relaxation of a slab, from a shake, in VASP, 2 runs (16 to 32 atoms): 682 to 1,374 s each on 16 vCPUs (AMD EPYC).", "a search of faces in a wider cell on the learned potential PET-MAD (32 atoms): 198 s on 16 vCPUs (Intel Xeon).", "a search of a guest's sites on the learned potential PET-MAD (32 atoms): 240 s on 16 vCPUs (AMD EPYC).", "r²SCAN single point of the closed cell, in VASP, 3 runs (32 atoms): 193 to 394 s each on 16 vCPUs (AMD EPYC).", "r²SCAN single point of a slab, in VASP, 3 runs (32 atoms): 608 to 2,175 s each on 16 vCPUs (AMD EPYC).", "r²SCAN single point of a partly opened cut, in VASP, 6 runs (32 atoms): 543 to 1,431 s each on 16 vCPUs (AMD EPYC, Intel Xeon).", "PBEsol relaxation of the crystal, in VASP (4 atoms): 34 s on 16 vCPUs (AMD EPYC).", "PBEsol single point of the closed cell, in VASP (32 atoms): 253 s on 16 vCPUs (AMD EPYC).", "PBEsol single point of a slab, in VASP, 2 runs (32 atoms): 346 to 406 s each on 16 vCPUs (AMD EPYC, Intel Xeon).", "PBEsol single point of a partly opened cut, in VASP (32 atoms): 269 s on 16 vCPUs (AMD EPYC).", "r²SCAN+rVV10 single point of the closed cell, in VASP (32 atoms): 588 s on 16 vCPUs (AMD EPYC).", "r²SCAN+rVV10 single point of a slab, in VASP, 2 runs (32 atoms): 1,105 to 1,346 s each on 16 vCPUs (AMD EPYC).", "r²SCAN+rVV10 single point of a partly opened cut, in VASP (32 atoms): 605 s on 16 vCPUs (AMD EPYC).", "HSE06 single point of the closed cell, in VASP, 2 runs (32 to 33 atoms): 1,700 to 3,325 s each on 32 vCPUs (AMD EPYC).", "HSE06 single point of a slab, in VASP, 2 runs (32 to 33 atoms): 3,403 to 5,283 s each on 32 vCPUs (AMD EPYC).", "a search of a guest's sites under the faces on the learned potential PET-MAD (32 atoms): 41 s on 16 vCPUs (AMD EPYC).", "r²SCAN relaxation of a slab, in VASP, 2 runs (33 atoms): 1,266 to 3,045 s each on 32 vCPUs (AMD EPYC).", "r²SCAN relaxation of a slab, from a shake, in VASP (33 atoms): 2,130 s on 32 vCPUs (AMD EPYC).", "a search of a guest's sites in the crystal on the learned potential PET-MAD (32 atoms): 100 s on 16 vCPUs (Intel Xeon).", "r²SCAN relaxation of the crystal with its guest, in VASP, 6 runs (33 atoms): 809 to 2,823 s each on 32 vCPUs (AMD EPYC, Intel Xeon).", "r²SCAN trial of moments, in VASP (33 atoms): 429 s on 32 vCPUs (Intel Xeon).", "r²SCAN relaxation of the crystal with its guest, from a shake, in VASP (33 atoms): 2,807 s on 32 vCPUs (AMD EPYC).", "r²SCAN single point of the closed cell, in VASP, 3 runs (33 atoms): 172 to 1,343 s each on 32 vCPUs (AMD EPYC, Intel Xeon).", "r²SCAN single point of a slab, in VASP, 4 runs (33 atoms): 559 to 2,711 s each on 32 vCPUs (AMD EPYC, Intel Xeon).", "r²SCAN single point of a partly opened cut, in VASP, 12 runs (33 atoms): 1,144 to 4,280 s each on 32 vCPUs (AMD EPYC, Intel Xeon).", "PBEsol single point of the closed cell, in VASP, 2 runs (33 atoms): 537 to 613 s each on 32 vCPUs (AMD EPYC).", "PBEsol single point of a slab, in VASP, 3 runs (33 atoms): 658 to 834 s each on 32 vCPUs (AMD EPYC, Intel Xeon).", "PBEsol single point of a partly opened cut, in VASP, 2 runs (33 atoms): 397 to 821 s each on 32 vCPUs (AMD EPYC, Intel Xeon).", "r²SCAN+rVV10 single point of the closed cell, in VASP (33 atoms): 1,142 s on 32 vCPUs (AMD EPYC).", "r²SCAN+rVV10 single point of a slab, in VASP, 2 runs (33 atoms): 1,358 to 1,429 s each on 32 vCPUs (AMD EPYC, Intel Xeon).", "r²SCAN+rVV10 single point of a partly opened cut, in VASP (33 atoms): 1,466 s on 32 vCPUs (Intel Xeon)."]}